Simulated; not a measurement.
{"subject": "Segregation of Cl to the Σ5 (001) twist boundary of Ir (fcc)", "series": ["Guests at the Σ5 (001) twist boundary of Ir (fcc), in which the guest changes", "Cl at the grain boundaries of Ir (fcc), in which the boundary changes", "Cl at the Σ5 (001) twist boundary of fcc metals, in which the host changes"], "method": "Plane-wave PAW r²SCAN, at a cutoff of 570 eV, with no spin–orbit coupling, zero-point energy or entropy. The periodic cell has 140 sites and one guest for every 0.74 nm² of the boundary, 8.6 Å from its images. Its size is fixed, and its second boundary, whose atoms are held, is 13.7 Å away. The learned potential PET-MAD proposed forms at the boundary from 88 starts. r²SCAN relaxed 10 of those forms, mostly the likeliest to be lowest. The perfect crystal, in a cell of 108 sites, was searched likewise. The starts had the guest both on sites and in holes, and an atom that it replaces goes to the perfect crystal. The boundary has more symmetry than the whole cell, so some of the forms that were relaxed may be near copies. Only the lowest of any that match is listed. A guest beside a vacancy wasn't tried, and a large one may lie lower there. Relaxations ran to 0.015 eV/Å, looser than the program's default, on 5 k-points with a Gaussian smearing of 0.25 eV. Each energy is a single point on 28 k-points, at a smearing of 0.15 eV, with a search for lower electronic states, extrapolated to no smearing. In those the program solves a few k-points and interpolates to the rest, which isn't its default, and the search's trials take a coarser mesh. The other cells' meshes are about as dense. The other methods are such single points on r²SCAN's lowest structures, scaled to their own volume of Ir: PBEsol (390 eV, lengths × 0.9959) and RPBE (390 eV, lengths × 1.011). Neighbours are an element's atoms up to 1.25 times as far as its nearest. A segregation energy is a form's energy less that of the guest's lowest form in the perfect crystal, so a negative one means that the boundary binds it. Whether the guest would dissolve or precipitate isn't tested.", "known_errors": "In our tests on 14 cases in metals, twice the area moved the lowest segregation energy by 0.04 eV on average (6% of the mean size, and at most 0.20 eV), and the change in the work of separation by 0.05 eV on average (5% of the mean size, and at most 0.39 eV). Harder searches on other potentials found a form over 0.05 eV lower, in the bulk or at the boundary, in none of 40 random cases, and on the faces in 1 of 40.", "lab_check": "This sort missed its lab check, of segregation energies in metals. Differences between guests' enthalpies in one metal were off by 0.43 eV, or 139% of their measured size. The median of three of our higher-energy boundaries stood for a polycrystal. Ours is the lowest site's energy at 0 K, while a measurement is made hot, and averages over many sites.", "clean_boundary": {"method": "r²SCAN", "crystal": "fcc", "sigma": 5, "disorientation_deg": 36.87, "energy_J_m2": 1.34, "excess_volume_A": 0.26, "work_of_separation_J_m2": 4.97, "roomiest_hole_radius_A": 2.02, "roomiest_hole_radius_in_the_bulk_A": 1.92, "repeat_in_coincidence_cells": 1, "found_by": "A search of 1,067 trials on interatomic potentials, ranked by the learned PET-MAD, varied the grains' slide, the boundary's number of atoms and its repeat, at the crystal's composition. r²SCAN relaxed the lowest candidates, and this is the lowest of those that ended soundly, or the simplest that ties with it."}, "in_the_perfect_crystal": [{"form": "in place of Ir", "r²SCAN": {"site_without_the_guest": {"neighbours": "12 Ir at a mean 2.72 Å", "Voronoi_volume_A3": 14.2}, "guest_off_that_site_A": 0.6, "guest_to_neighbours_A": {"Ir": [2.34, 2.34, 2.34, 2.84, 2.84, 2.84, 2.84, 2.84, 2.84]}, "guest_Voronoi_volume_A3": 14.7, "largest_move_of_the_host_A": 0.09, "guest_Bader_charge_e": -0.31}}], "at_the_boundary": [{"form": "in place of Ir, 0.6 Å from the plane", "r²SCAN": {"site_without_the_guest": {"neighbours": "10 Ir at a mean 2.68 Å", "Voronoi_volume_A3": 15.0}, "guest_off_that_site_A": 0.74, "guest_to_neighbours_A": {"Ir": [2.23, 2.31, 2.43, 2.66]}, "guest_Voronoi_volume_A3": 16.1, "largest_move_of_the_host_A": 0.24, "guest_Bader_charge_e": -0.35, "segregation_energy_eV": -2.05}}, {"form": "in place of Ir, 0.3 Å from the plane (the roomiest site)", "r²SCAN": {"site_without_the_guest": {"neighbours": "12 Ir at a mean 2.80 Å", "Voronoi_volume_A3": 15.9}, "guest_off_that_site_A": 0.6, "guest_to_neighbours_A": {"Ir": [2.47, 2.47, 2.47, 2.48, 2.93, 2.93, 2.94, 2.94]}, "guest_Voronoi_volume_A3": 16.6, "largest_move_of_the_host_A": 0.09, "guest_Bader_charge_e": -0.35, "segregation_energy_eV": -1.6}}, {"form": "in place of Ir, 3.0 Å from the plane (the tightest site)", "r²SCAN": {"site_without_the_guest": {"neighbours": "12 Ir at a mean 2.70 Å", "Voronoi_volume_A3": 13.9}, "guest_off_that_site_A": 0.51, "guest_to_neighbours_A": {"Ir": [2.38, 2.38, 2.38, 2.38, 2.84, 2.84, 2.85, 2.85]}, "guest_Voronoi_volume_A3": 14.3, "largest_move_of_the_host_A": 0.08, "guest_Bader_charge_e": -0.3, "segregation_energy_eV": -0.03}}], "lowest_form": {"segregation_energy_eV": {"r²SCAN": -2.05, "PBEsol": -1.9, "RPBE": -1.84}, "agreement": "The methods agree on the sign. In r²SCAN, PBEsol and RPBE the boundary binds the guest. They span 0.21 eV, or 10% of the largest."}, "cohesion": {"method": "The cell is parted at the weakest cut that was found for the clean boundary (others may be as weak) by 13 Å of vacuum, with a dipole correction, and relaxed. The change in the work of separation is the guest's energy on the faces less that in its lowest form at the boundary (Rice and Wang's measure), so a positive one strengthens it and a negative one embrittles it. This is ideal brittle parting, with no plasticity, and it matters only as far as the guest gathers there. r²SCAN relaxed 2 of the potential's forms on the faces.", "lab_check": "This sort passed its lab check, of the sign of a guest's effect on cohesion in metals. Most of those measurements are loose, and the size of the change is unchecked.", "with_the_guest_in_its_lowest_form_on_or_just_under_either_face": {"form": "added, 2.0 Å beyond the outermost plane of a face", "r²SCAN": {"guest_to_neighbours_A": {"Ir": [2.38, 2.38]}, "largest_move_of_the_host_A": 0.12, "guest_Bader_charge_e": -0.38, "change_in_work_function_eV": -0.08, "segregation_energy_eV": -6.64}, "change_in_work_of_separation_eV_per_guest": {"r²SCAN": -4.59, "PBEsol": -4.43, "RPBE": -4.43}, "at_this_coverage": {"r²SCAN": {"J_m2": -0.99, "percent_of_the_clean_work": -20.0}}, "agreement": "The methods agree on the sign. In r²SCAN, PBEsol and RPBE it lowers the work of separation of the boundary. They span 0.16 eV, or 3% of the largest."}, "with_the_guest_left_where_that_cut_finds_it": {"form": "1.6 Å beyond the outermost plane of a face, with one Ir site left empty 2.6 Å away", "r²SCAN": {"site_without_the_guest": {"neighbours": "8 Ir at a mean 2.68 Å"}, "guest_off_that_site_A": 2.56, "guest_to_neighbours_A": {"Ir": [2.45, 2.5, 2.53]}, "largest_move_of_the_host_A": 0.06, "guest_Bader_charge_e": -0.39, "change_in_work_function_eV": -0.26, "segregation_energy_eV": -6.23}, "change_in_work_of_separation_eV_per_guest": {"r²SCAN": -4.18, "PBEsol": -3.89, "RPBE": -4.01}, "at_this_coverage": {"r²SCAN": {"J_m2": -0.91, "percent_of_the_clean_work": -18.2}}, "agreement": "The methods agree on the sign. In r²SCAN, PBEsol and RPBE it lowers the work of this parting, which isn't the easiest. They span 0.29 eV, or 7% of the largest."}}, "structure": {"about": "The lowest form at the boundary, relaxed in r²SCAN, in Å, from the guest outwards. The boundary is normal to z.", "cell": [[6.079, 6.079, 0.0], [-6.079, 6.079, 0.0], [-1.223, -2.433, 27.438]], "atoms": "Cl 0.00 0.00 0.00; Ir 1.24 0.69 -1.71; Ir -1.49 -0.70 -1.62; Ir -1.99 1.23 0.64; Ir -0.78 -2.47 0.61; Ir -1.37 -0.62 2.50; Ir 1.72 2.52 0.33; Ir -0.12 1.84 2.45; Ir 1.07 -1.84 2.43; Ir 2.95 -1.21 0.58; Ir 2.27 0.60 2.41; Ir 2.31 -1.82 -1.75; Ir -3.16 -1.19 0.59; Ir -0.11 3.04 -1.76; Ir -0.09 -3.05 -1.75; Ir -2.58 1.85 -1.75; Ir -0.75 3.65 0.59; Ir 0.48 -1.21 -3.59; Ir -0.74 1.22 -3.58; Ir 1.69 -3.63 0.29; Ir 4.11 1.19 0.61; Ir 0.48 0.00 4.34; Ir 3.55 1.86 -1.76; Ir -3.80 0.62 2.44; Ir -3.82 -1.85 -1.77; Ir 2.93 0.00 -3.60; Ir -2.59 3.05 2.42; Ir -2.61 -3.04 2.42; Ir 1.70 2.43 -3.64; Ir -1.95 -2.42 -3.61; Ir -3.16 0.01 -3.60; Ir -0.13 -4.25 2.42; Ir -1.96 1.23 4.36; Ir 1.07 4.24 2.43; Ir 4.76 -0.60 -1.45; Ir -0.75 -2.44 4.35; Ir 1.68 2.42 4.35; Ir -4.98 0.63 -1.75; Ir 2.88 -1.21 4.35; Ir 4.73 -0.61 2.47; Ir 1.70 -3.64 -3.63; Ir -1.94 3.67 -3.59; Ir -3.20 -1.22 4.37; Ir -5.63 0.00 0.59; Ir 1.09 0.60 -5.53; Ir -1.34 -0.60 -5.53; Ir -0.76 3.65 4.37; Ir 1.68 -3.65 4.36; Ir 0.46 4.88 -3.60; Ir 4.11 1.23 4.36; Ir 2.31 -1.80 -5.52; Ir -0.14 -3.03 -5.53; Ir -0.13 3.04 -5.53; Ir -2.54 1.83 -5.52; Ir -1.36 -0.61 6.29; Ir -0.15 1.82 6.28; Ir 5.35 1.21 -3.60; Ir 1.07 -1.82 6.28; Ir 2.30 0.62 6.28; Ir 3.53 1.83 -5.54; Ir -5.61 0.00 4.38; Ir 4.74 -0.60 -5.54; Ir -3.79 0.63 6.28; Ir 2.30 4.28 -5.53; Ir -2.57 -3.03 6.28; Ir -2.58 3.05 6.28; Ir -4.99 0.60 -5.53; Ir 0.48 -1.23 -7.45; Ir -0.72 1.22 -7.45; Ir -0.16 -4.26 6.28; Ir 4.72 -0.63 6.28; Ir 2.91 0.01 -7.46; Ir 1.70 2.44 -7.45; Ir -1.97 -2.42 -7.45; Ir -3.16 0.02 -7.45; Ir 0.47 0.00 8.20; Ir -4.99 -1.82 6.28; Ir 1.70 -3.64 -7.44; Ir -1.97 1.21 8.20; Ir -1.96 3.65 -7.45; Ir -0.74 -2.43 8.20; Ir 1.67 2.44 8.20; Ir 2.90 -1.20 8.20; Ir -3.18 -1.20 8.20; Ir 0.48 4.86 -7.45; Ir -0.74 3.64 8.20; Ir 1.67 -3.64 8.20; Ir 5.36 1.22 -7.45; Ir 1.09 0.60 -9.37; Ir -1.34 -0.60 -9.37; Ir -1.97 -4.87 8.20; Ir 2.30 -1.81 -9.37; Ir -0.14 -3.04 -9.37; Ir -0.14 3.04 -9.37; Ir -2.55 1.83 -9.37; Ir -5.61 0.00 8.21; Ir 3.53 1.83 -9.37; Ir -1.34 -0.60 10.14; Ir -0.13 1.82 10.14; Ir 1.08 -1.81 10.13; Ir 2.28 0.61 10.14; Ir 4.74 -0.60 -9.37; Ir 2.30 4.27 -9.37; Ir -4.99 0.60 -9.37; Ir -3.80 0.61 10.14; Ir -2.57 -3.04 10.10; Ir -2.57 3.04 10.10; Ir -0.14 -4.26 10.14; Ir 4.74 -0.61 10.14; Ir 0.47 -1.21 -11.31; Ir -0.74 1.21 -11.31; Ir -5.00 -1.81 10.13; Ir 1.69 2.44 -11.27; Ir 2.92 0.00 -11.31; Ir -1.95 -2.41 -11.31; Ir -3.16 0.00 -11.31; Ir 1.69 -3.64 -11.27; Ir -1.95 3.66 -11.31; Ir -1.97 1.23 11.96; Ir -0.76 -2.44 11.96; Ir 0.47 0.00 12.27; Ir 0.46 4.87 -11.31; Ir 1.70 2.45 11.97; Ir 2.91 -1.23 11.96; Ir -3.16 -1.23 11.96; Ir -0.76 3.64 11.96; Ir 5.34 1.21 -11.31; Ir 1.70 -3.63 11.97; Ir -1.97 -4.84 11.96; Ir 1.10 0.63 -13.14; Ir 2.29 -1.83 -13.13; Ir -0.12 3.03 -13.13; Ir -0.12 -3.05 -13.13; Ir -2.58 1.84 -13.13; Ir -1.35 -0.60 -13.44; Ir 0.47 -6.08 12.27; Ir 3.50 1.84 -13.13; Ir 2.29 4.24 -13.13; Ir 4.73 -0.60 -13.44; Ir 1.10 6.71 -13.14"}, "run_times": ["relaxations with the learned potential PET-MAD, which propose the guest's sites, 3 runs (108 to 140 atoms): 163 to 460 s each on 16 vCPUs (AMD EPYC).", "r²SCAN relaxation, 3 runs (108 to 109 atoms): 135 to 346 s each on 8 vCPUs (AMD EPYC).", "r²SCAN single point, with a search for lower electronic states, in the DFT code (108 atoms): 302 s on 16 vCPUs (AMD EPYC).", "r²SCAN single point, with a search for lower electronic states, in the DFT code (108 atoms): 48 s on one H100.", "PBEsol stresses of the perfect crystal, for its lattice, in the DFT code (1 atoms): 5 s on 16 vCPUs (AMD EPYC).", "PBEsol single point, with a search for lower electronic states, in the DFT code, 7 runs (108 to 141 atoms): 19 to 36 s each on one H200.", "RPBE stresses of the perfect crystal, for its lattice, in the DFT code (1 atoms): 5 s on 16 vCPUs (AMD EPYC).", "RPBE single point, with a search for lower electronic states, in the DFT code (108 atoms): 19 s on one H100.", "RPBE single point, with a search for lower electronic states, in the DFT code, 6 runs (108 to 141 atoms): 21 to 35 s each on one H200.", "r²SCAN relaxation, 6 runs (140 to 141 atoms): 12 to 26 s each on one H200.", "r²SCAN relaxation, 11 runs (140 to 141 atoms): 230 to 829 s each on 16 vCPUs (AMD EPYC).", "r²SCAN single point, with a search for lower electronic states, in the DFT code, 12 runs (140 to 141 atoms): 54 to 93 s each on one H200."]}